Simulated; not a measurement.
{"property": "ideal compressive strength", "host": "BAs", "host_structure": "zinc-blende", "load": "compression along [1 1 0]", "series": ["Ideal strengths of zinc-blende BAs", "The ideal strength of zinc-blende crystals in compression along [1 1 0]"], "definition": "The crystal is shortened along [1 1 0], which is z, with its atoms and the other five stresses relaxed. The stress and strain along z count as positive in compression. The x axis is along [0 0 1]. The ideal strength is the first peak of the true stress against the engineering strain, along a path that keeps the cell's periodicity and the symmetry that the load leaves. It is an upper bound for a crystal with no defects, and real ones usually fail far below it.", "method": "r²SCAN, PBEsol and RPBE each relaxed the crystal and followed its own path, in VASP 6.6.1 (a patched build), in a cell of 2 atoms with 10,648 k-points and Gaussian smearing of 0.1 eV. All values are from plane waves to 600 eV and the PAW datasets B_GW and As_d. Stresses were corrected for the basis's Pulay stress. An optimiser of ours relaxed whatever the load's symmetry leaves free, until what was left should change the stress by about 1% or 0.02 GPa, though a point, even the peak, can be some 6% high where the crystal is about to give way. The highest point was then nudged, within that symmetry, and relaxed again more tightly. A fall of under 2% or 0.03 GPa isn't counted as a peak. The peak is the highest calculated point, so its strain can be off by half a step, and its stress can be about 2% low. HSE06 is a single point at r²SCAN's peak, on 216 k-points. Its stress is the slope of its energy along that path, with r²SCAN's change to the finer mesh added, so it only estimates its own peak. The runs had no spin, and at the highest stress a start from parallel moments found no lower state. r²SCAN's path was tested near its highest stress, and further back if it was unstable there. The test took the phonons by finite displacements (Phonopy), at the 16 wavevectors of a supercell of 32 atoms with 125 k-points, and long waves in every direction from the elastic constants under that stress. It misses instabilities at other wavevectors, and any that has healed by that strain. Wavevectors are in the conventional cell's reciprocal vectors. Gaps are those on the k-mesh. There is no spin–orbit coupling, zero-point motion or temperature.", "known_errors": "Values of this sort haven't been checked against measurements. In a sample of cases, a finer k-mesh with less smearing moved most peaks by under 1%, but several metals' by up to 7%. Where a curve pauses, the mesh can also decide whether that pause counts as the first peak, and so change the value severalfold. Single points in a second code, our DFT code, on the same structures gave most peak stresses within 2%, and all over 1 GPa within 6%. Where PBEsol's peak was estimated in the same way as HSE06's, as a test, it missed that functional's own by 1% at the median, but by over 10% in a few cases.", "doubts": ["Some of these results are doubtful; see the notes after them."], "peak_stress_GPa": {"r2SCAN": 81.0, "PBEsol": 68.9, "RPBE": 71.6, "HSE06": 83.8}, "agreement": "The methods span 14.9 GPa, or 20% of their mean size.", "strain_at_the_peak_percent": {"r2SCAN": 18.0, "PBEsol": 18.0, "RPBE": 18.0}, "how_the_path_ends": {"r2SCAN, PBEsol and RPBE": "The stress passes through a smooth peak."}, "earlier_instability": "In r²SCAN no tested phonon or long wave is clearly unstable at a strain of 18.0%, where the stress is 100% of its highest.", "peak_stress_over_modulus_under_this_load_r2SCAN": 0.255, "unstrained_crystal": {"space_group": "F-43m (216)", "conventional_cell_to_which_the_indices_refer": {"r2SCAN": {"a_ang": 4.786}, "PBEsol": {"a_ang": 4.767}, "RPBE": {"a_ang": 4.839}}, "modulus_under_this_load_from_the_elastic_constants_r2SCAN_GPa": 318, "the_same_from_a_parabola_through_the_path's_first_three_points_r2SCAN_GPa": 316, "structure_r2SCAN": {"cell_ang": [[2.393, -1.692, 1.692], [2.393, 1.692, 1.692], [0.0, 0.0, 3.384]], "atoms_ang": ["B 0.000 0.000 0.000", "As 1.196 0.000 1.692"]}}, "path_r2SCAN": {"columns": ["strain_percent", "stress_GPa", "energy_meV_per_atom", "volume_change_percent", "strain_along_x_percent", "strain_along_y_percent", "the_B–As_bond_that_stretches_most_ang", "gap_eV"], "rows": ["0.0 | 0.0 | 0.0 | 0.0 | 0.0 | 0.0 | 2.072 | 1.37", "0.8 | 2.6 | 0.9 | -0.6 | 0.2 | 0.0 | 2.072 | 1.28", "2.0 | 6.81 | 5.7 | -1.5 | 0.4 | 0.0 | 2.071 | 1.15", "4.0 | 14.4 | 23.8 | -3.1 | 0.9 | 0.1 | 2.069 | 0.89", "6.0 | 23.0 | 55.9 | -4.7 | 1.3 | 0.1 | 2.066 | 0.6", "8.0 | 32.5 | 104.0 | -6.2 | 1.8 | 0.2 | 2.064 | 0.27", "10.0 | 43.2 | 169.9 | -7.9 | 2.1 | 0.1 | 2.06 | 0.0", "12.0 | 54.0 | 255.0 | -9.5 | 2.6 | 0.3 | 2.056 | 0.0", "14.0 | 64.8 | 359.4 | -11.1 | 2.7 | 0.6 | 2.049 | 0.0", "16.0 | 74.4 | 483.1 | -12.4 | 2.8 | 1.5 | 2.044 | 0.0", "18.0 | 81.0 | 622.6 | -13.5 | 2.8 | 2.6 | 2.039 | 0.0", "18.5 | 80.2 | 660.6 | -13.6 | 2.6 | 3.3 | 2.039 | 0.0", "20.0 | 79.6 | 768.1 | -14.0 | 2.9 | 4.5 | 2.04 | 0.0", "22.0 | 57.6 | 901.1 | -12.2 | 2.3 | 10.1 | 2.068 | 0.0"]}, "tests_of_stability_r2SCAN": {"columns": ["strain_percent", "lowest_phonon", "stiffness_of_the_softest_long_wave_GPa"], "rows": ["18.0 | 3.84 THz at q = (0.5, 0.5, 0) | 5.6"]}, "path_PBEsol_strain_percent_and_stress_GPa": "0.0 -0.01; 0.8 2.5; 2.0 6.53; 4.0 13.8; 6.0 22.0; 8.0 31.1; 10.0 40.7; 12.0 50.3; 14.0 59.2; 16.0 67.3; 18.0 68.9; 20.0 67.7; 22.0 47.2", "path_RPBE_strain_percent_and_stress_GPa": "0.0 0.01; 0.8 2.33; 2.0 6.09; 4.0 12.9; 6.0 20.6; 8.0 29.2; 10.0 38.7; 12.0 48.5; 14.0 57.6; 16.0 66.6; 18.0 71.6; 20.0 69.7", "at_the_highest_stress_r2SCAN": {"space_group": "Imm2 (44)", "stresses_xx_yy_zz_yz_xz_xy_GPa_tension_positive": [-0.04, -0.19, -81.0, 0.0, 0.0, 0.0], "bonds_in_the_cell_with_their_lengths_unstrained_and_here_ang": ["2 B–As: 2.07 to 2.04", "2 B–As: 2.07 to 1.96"], "structure": {"cell_ang": [[2.459, -1.736, 1.388], [2.459, 1.736, 1.388], [0.0, 0.0, 2.775]], "atoms_ang": ["B -0.080 0.000 0.000", "As 1.310 0.000 1.388"]}}, "gaps_there_on_HSE06's_mesh_eV": {"HSE06": 0.0, "r2SCAN": 0.0}, "notes_on_the_results": {"doubts": ["HSE06's estimate is rough, since on its coarser k-mesh the same estimate of r²SCAN's own stress is 5% off."]}, "run_times": ["r²SCAN relaxation of the crystal, in VASP (2 atoms): 215 s on 16 vCPUs (AMD EPYC).", "r²SCAN relaxations along the path, in VASP (2 atoms): 901 s on 16 vCPUs (AMD EPYC).", "r²SCAN single point at the peak, and a trial of moments, in VASP (2 atoms): 282 s on 16 vCPUs (AMD EPYC).", "HSE06 single point at the peak, in VASP (2 atoms): 187 s on 32 vCPUs (AMD EPYC).", "r²SCAN single point at the peak, in VASP (2 atoms): 12 s on 16 vCPUs (AMD EPYC).", "r²SCAN phonons and stiffness of the unstrained crystal, in VASP (32 atoms): 1,911 s on 32 vCPUs (AMD EPYC).", "r²SCAN phonons and stiffness of the strained crystal, in VASP (32 atoms): 2,627 s on 32 vCPUs (Intel Xeon).", "PBEsol relaxation of the crystal, in VASP (2 atoms): 19 s on 16 vCPUs (Intel Xeon).", "PBEsol relaxations along the path, in VASP (2 atoms): 482 s on 16 vCPUs (Intel Xeon).", "RPBE relaxation of the crystal, in VASP (2 atoms): 25 s on 16 vCPUs (AMD EPYC).", "RPBE relaxations along the path, in VASP (2 atoms): 607 s on 16 vCPUs (AMD EPYC)."]}